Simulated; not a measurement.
{"material": "P6₃/m Ba₄Ta₂O₉(10-10) on F-43m CdS(110)", "family": "junctions of semiconductors and insulators", "design": {"substrate": "CdS F-43m", "film": "Ba4Ta2O9", "fit": 1}, "method": "One abrupt interface between two stoichiometric slabs in vacuum, at 0 K, with the film strained to the substrate. Indices are on the axes of each space group's standard setting. Each crystal was relaxed beforehand in r²SCAN+rVV10 in VASP. The learned potential PET-MAD ranked its faces and endings, and with D3 chose the arrangement, and but for magnetic metals and some other magnets set the film's thinning and inner displacements and each slab's far face, which DFT holds as they are. r²SCAN+rVV10 in our DFT code (PAW, 480 eV, dipole correction) relaxed up to 6 Å on each side of the interface, and the same atoms of each slab alone, for up to three pairs of endings. The values are those of the pair with the highest work of separation less the cost of its two cuts, which is the potential's less what the bare slabs gain in DFT. Band edges are those of the unstrained bulk crystals in HSE06, plus any spin–orbit shift from r²SCAN in VASP, lined up by the atoms' potentials in each slab's middle, and followed to the interface along any field there.", "check_against_measurements": {"summary": "The valence offsets were compared with published measurements on 103 pairs, whatever face was measured, and the conduction offsets on 40, many of them derived from measured gaps. They were 0.91 and 0.93 eV off (root mean square). Half of the valence offsets were within 0.38 eV, but 19 missed by over 1 eV, and the worst by 3.9 eV. Sorted afterwards, those with a face that is said to be made neutral by a partly filled plane, or with a warning of a field, did no better than predicting no change, and those with a gap of over 6 eV were about 1.2 eV off. The work and the dipole are unchecked. About a fifth of the library was added after this comparison: most of its magnets, ordered alloys and semimetals, every crystal of over 24 atoms, and those with Pr, Nd or a noble gas.", "properties": {"valence offset": {"bar": "missed, with a mean error in a change of 0.92 eV, against a bar of 0.35 and 1.76 for predicting no change", "least_change_taken_as_resolved": "0.95 eV"}, "conduction offset": {"bar": "missed, with a mean error in a change of 0.70 eV, against a bar of 0.35 and 1.42 for predicting no change", "least_change_taken_as_resolved": "0.95 eV"}}}, "known_limit": "Our DFT code often warns that a k-mesh, which is shifted off Γ, lacks the crystal's symmetry. For 107 bulk crystals with that warning, the HSE06 gaps were within 0.1 eV of VASP's. Its effect on the slabs is untested.", "warnings": ["Only those faces of Ba₄Ta₂O₉ that have small cells were tried, so it may have one of lower energy.", "Nothing tests how far the two crystals would react in time, or whether this interface could be grown. Other faces, endings or oxygen contents can give very different values."], "caution": "Some of these results are doubtful; see the notes after them.", "substrate": {"formula": "CdS", "space_group": "F-43m", "lattice_lengths_A": [5.862, 5.862, 5.862], "face": "(110)", "cells_in_the_ending": 1, "outer_planes_before_relaxing": "CdS, CdS at 2.1 Å", "on_the_relaxed_bare_face": "each element's outermost atom lies at a depth of 0.0 Å for S and 0.7 Å for Cd", "hse06_gap_eV": 2.11, "r2scan_rvv10_gap_without_spin_orbit_coupling_eV": 1.5, "spin_orbit_coupling_included": true, "bare_ionisation_energy_eV": 6.69, "bare_electron_affinity_eV": 4.58}, "film": {"formula": "Ba4Ta2O9", "space_group": "P6_3/m", "lattice_lengths_A": [6.069, 6.069, 16.417], "face": "(10-10)", "cells_in_the_ending": 1, "outer_planes_before_relaxing": "Ba₂O₂, O at 0.7 Å, O at 1.2 Å, Ta₂ at 1.8 Å (the cut goes through a plane of O₃, and leaves it partly filled, with O)", "on_the_relaxed_bare_face": "each element's outermost atom lies at a depth of 0.0 Å for Ba, 0.0 Å for O and 1.6 Å for Ta", "note": "The lattice lengths are the unstrained crystal's, and the bare levels the strained film's.", "hse06_gap_eV": 5.6, "r2scan_rvv10_gap_without_spin_orbit_coupling_eV": 4.56, "spin_orbit_coupling_included": true, "bare_ionisation_energy_eV": 4.5, "bare_electron_affinity_eV": -1.1}, "fit": "1 cell of Ba₄Ta₂O₉(10-10) on 4 of CdS(110), with [1-210] along [001], in 97.2 Å² and 208 atoms; the film is strained by +1.0% and −3.4% in the plane and +1.4% along its normal", "values": {"valence_offset_eV": 0.2, "conduction_offset_eV": 3.69, "work_of_separation_J_per_m2": 0.63, "shortest_distance_across_A": 2.17, "interface_dipole_eV": -2.0, "alignment": "staggered (type II), with the lower conduction edge in CdS and the higher valence edge in Ba₄Ta₂O₉"}, "standard_errors": {}, "definitions": {"valence_offset_eV": "The film's valence edge less the substrate's.", "conduction_offset_eV": "The film's conduction edge less the substrate's.", "work_of_separation_J_per_m2": "The energy to part the interface into two relaxed slabs, with the film still strained.", "shortest_distance_across_A": "The shortest distance between an atom of the substrate and one of the film.", "interface_dipole_eV": "How far joining raises the film's levels against the substrate's, from where a common vacuum level puts them."}, "search": ["the learned potential PET-MAD, with D3's dispersion, relaxed 32 placings, and has a work of separation of 0.66 J/m² for this one", "CdS ends, before relaxing and in one cell of its face, in CdS, CdS at 2.1 Å", "Ba₄Ta₂O₉ ends, before relaxing and in one cell of its face, in Ba₂O₂, O at 0.7 Å, O at 1.2 Å, Ta₂ at 1.8 Å (the cut goes through a plane of O₃, and leaves it partly filled, with O)"], "other_endings": [], "bonding": "shortest distance across 2.17 Å (O–Cd, the film's atom first); contacts within 1.17 times their covalent radii and 0.7 Å of both atoms' shortest: O–Cd 2.1 per nm² at 2.17 Å, Ba–S 4.1 per nm² at 3.24 Å", "structure": {"cell_A": [[0.0, 5.862, 0.0], [-16.58, 0.0, 0.0], [0.0, 0.0, 60.48]], "symbols": "Cd S Cd S Cd S Cd S Cd S Cd S Cd S Cd S Cd S Cd S Cd S Cd S Cd S Cd S Cd S Cd S Cd S Cd S Cd S Cd S Cd S Cd S Cd S Cd S Cd S Cd S Cd S Cd S Cd S Cd S Cd S Cd S Cd S Cd S Cd S Cd S Cd S Cd S Cd S Cd S Cd S Cd S Cd S Cd S Ba Ba O O O O Ta Ta O O O O O Ba Ba Ba Ba O O O O O Ba Ba Ta Ta O O O O O O O O Ba Ba Ta Ta O O O O O Ba Ba Ba Ba O O O O O Ba Ba Ta Ta O O O O O O O O Ba Ba Ta Ta O O O O O Ba Ba Ba Ba O O O O O Ba Ba Ta Ta O O O O O O O O Ba Ba Ta Ta O O O O O Ba Ba Ba Ba O O O O O Ta Ta O O O O Ba Ba", "substrate_atoms": 88, "positions_from_the_learned_potential_A": [[-12.43, 0.44, 7.99], [-10.36, 1.59, 7.34], [-10.36, 2.96, 9.44], [-12.43, 4.42, 9.61], [-12.43, 0.05, 11.67], [-10.36, 1.51, 11.58], [-10.36, 2.93, 13.68], [-12.44, 4.4, 13.68], [-12.44, 0.0, 15.76], [-10.36, 1.47, 15.76], [-10.36, 2.93, 17.83], [-12.44, 4.4, 17.83], [-12.44, 0.0, 19.9], [-10.36, 1.47, 19.9], [-10.36, 2.93, 21.97], [-12.44, 4.4, 21.97], [-12.47, 0.03, 23.99], [-10.38, 1.48, 24.05], [-10.34, 2.94, 26.13], [-12.43, 4.42, 26.08], [-12.5, 0.45, 27.67], [-10.39, 1.6, 28.25], [-8.28, 0.44, 7.99], [-6.21, 1.59, 7.34], [-6.21, 2.96, 9.44], [-8.28, 4.42, 9.61], [-8.29, 0.05, 11.67], [-6.21, 1.51, 11.58], [-6.22, 2.93, 13.68], [-8.29, 4.4, 13.68], [-8.29, 0.0, 15.76], [-6.22, 1.47, 15.76], [-6.22, 2.93, 17.83], [-8.29, 4.4, 17.83], [-8.29, 0.0, 19.9], [-6.22, 1.47, 19.9], [-6.22, 2.93, 21.97], [-8.29, 4.4, 21.97], [-8.32, 0.0, 24.04], [-6.22, 1.42, 23.99], [-6.22, 2.9, 26.02], [-8.28, 4.39, 26.12], [-8.37, 0.06, 28.07], [-6.22, 1.48, 28.05], [-4.14, 0.44, 7.99], [-2.06, 1.59, 7.34], [-2.07, 2.96, 9.44], [-4.14, 4.42, 9.61], [-4.14, 0.05, 11.67], [-2.07, 1.51, 11.58], [-2.07, 2.93, 13.68], [-4.15, 4.4, 13.68], [-4.15, 0.0, 15.76], [-2.07, 1.47, 15.76], [-2.07, 2.93, 17.83], [-4.15, 4.4, 17.83], [-4.15, 0.0, 19.9], [-2.07, 1.47, 19.9], [-2.07, 2.93, 21.97], [-4.15, 4.4, 21.97], [-4.12, 0.0, 24.03], [-2.06, 1.48, 24.06], [-2.1, 2.94, 26.13], [-4.16, 4.39, 26.12], [-4.08, 0.06, 28.08], [-2.06, 1.59, 28.25], [-16.57, 0.44, 7.99], [-14.5, 1.59, 7.34], [-14.5, 2.96, 9.44], [-16.57, 4.42, 9.61], [-16.58, 0.05, 11.67], [-14.5, 1.51, 11.58], [-14.51, 2.93, 13.68], [0.0, 4.4, 13.68], [0.0, 0.0, 15.76], [-14.51, 1.47, 15.76], [-14.51, 2.93, 17.83], [0.0, 4.4, 17.83], [0.0, 0.0, 19.9], [-14.51, 1.47, 19.9], [-14.51, 2.93, 21.97], [0.0, 4.4, 21.97], [-16.56, 0.03, 23.99], [-14.51, 1.53, 24.1], [-14.51, 2.99, 26.23], [-0.02, 4.42, 26.08], [-16.53, 0.45, 27.67], [-14.52, 1.65, 28.38], [-12.6, 5.62, 53.14], [-16.41, 5.62, 53.13], [-0.31, 3.12, 53.07], [-12.14, 3.12, 53.09], [-14.5, 1.46, 52.42], [-14.51, 4.17, 52.0], [-16.0, 2.68, 51.5], [-13.0, 2.68, 51.5], [-12.14, 1.05, 51.04], [-0.28, 1.04, 51.03], [-0.24, 3.88, 50.29], [-12.18, 3.89, 50.3], [-14.5, 2.43, 49.93], [-14.5, 5.6, 49.68], [-6.21, 5.62, 49.31], [-10.37, 5.64, 49.62], [-2.06, 5.62, 49.62], [-6.22, 2.92, 49.28], [-3.92, 1.31, 48.94], [-8.47, 1.26, 48.91], [-8.65, 4.23, 48.4], [-3.83, 4.28, 48.42], [-12.55, 2.74, 47.94], [-16.45, 2.71, 47.94], [-4.71, 2.68, 47.94], [-7.72, 2.66, 47.92], [-0.3, 0.07, 47.77], [-12.13, 0.13, 47.78], [-6.19, 1.26, 47.23], [-14.49, 4.45, 47.13], [-6.22, 3.95, 46.91], [-14.52, 1.2, 46.65], [-3.84, 2.38, 46.26], [-8.55, 2.34, 46.23], [-8.16, 5.6, 46.1], [-4.27, 5.63, 46.1], [-15.99, 5.61, 46.12], [-13.01, 5.63, 46.13], [-12.13, 4.04, 45.65], [-0.2, 3.97, 45.62], [-0.3, 0.91, 44.93], [-12.19, 0.97, 44.94], [-14.5, 5.37, 44.6], [-14.5, 2.68, 44.36], [-6.21, 2.72, 44.33], [-10.36, 2.7, 44.34], [-2.07, 2.7, 44.34], [-6.22, 0.03, 44.09], [-3.83, 4.49, 43.76], [-8.52, 4.42, 43.75], [-8.58, 1.36, 43.04], [-3.94, 1.43, 43.07], [-12.56, 5.66, 42.59], [-16.45, 5.63, 42.58], [-4.72, 5.65, 42.57], [-7.7, 5.63, 42.56], [-0.29, 3.03, 42.44], [-12.17, 3.06, 42.46], [-6.19, 4.2, 42.03], [-14.49, 1.52, 41.79], [-6.23, 0.94, 41.57], [-14.52, 4.13, 41.32], [-3.84, 5.31, 40.93], [-8.55, 5.27, 40.9], [-8.16, 2.67, 40.77], [-4.27, 2.7, 40.77], [-15.99, 2.68, 40.79], [-13.01, 2.7, 40.8], [-12.13, 1.11, 40.32], [-0.2, 1.04, 40.29], [-0.3, 3.85, 39.6], [-12.19, 3.91, 39.61], [-14.5, 2.44, 39.27], [-14.5, 5.61, 39.03], [-6.21, 5.66, 39.0], [-10.36, 5.63, 39.01], [-2.07, 5.63, 39.01], [-6.22, 2.96, 38.76], [-3.83, 1.56, 38.43], [-8.52, 1.49, 38.43], [-8.58, 4.29, 37.71], [-3.94, 4.36, 37.75], [-12.56, 2.73, 37.26], [-16.45, 2.7, 37.26], [-4.72, 2.72, 37.25], [-7.7, 2.69, 37.23], [-0.29, 0.09, 37.11], [-12.17, 0.13, 37.13], [-6.19, 1.28, 36.69], [-14.5, 4.39, 36.46], [-6.23, 3.88, 36.24], [-14.52, 1.21, 36.14], [-3.81, 2.4, 35.6], [-8.6, 2.34, 35.59], [-8.18, 5.59, 35.41], [-4.26, 5.62, 35.4], [-16.01, 5.66, 35.43], [-13.0, 5.67, 35.44], [-12.07, 4.1, 34.97], [-0.31, 4.06, 34.94], [-0.2, 1.17, 34.42], [-12.25, 1.21, 34.45], [-14.5, 5.42, 34.08], [-14.51, 2.71, 34.05], [-6.22, 2.72, 33.66], [-10.36, 2.69, 33.72], [-2.06, 2.7, 33.71], [-6.22, 5.81, 33.52], [-3.9, 4.37, 33.0], [-8.57, 4.4, 33.01], [-8.57, 1.38, 32.44], [-3.85, 1.34, 32.47], [-4.75, 5.65, 31.9], [-7.7, 5.66, 31.9], [-6.23, 4.22, 31.39], [-6.21, 1.06, 31.18], [-3.95, 5.33, 30.21], [-8.49, 5.35, 30.2], [-8.17, 2.74, 30.23], [-4.27, 2.73, 30.24]], "relaxed_positions_A": [[-12.43, 0.44, 7.99], [-10.36, 1.59, 7.34], [-10.36, 2.96, 9.44], [-12.43, 4.42, 9.61], [-12.43, 0.05, 11.67], [-10.36, 1.51, 11.58], [-10.36, 2.93, 13.68], [-12.44, 4.4, 13.68], [-12.44, 0.0, 15.76], [-10.36, 1.47, 15.76], [-10.36, 2.93, 17.83], [-12.44, 4.4, 17.83], [-12.44, 0.0, 19.9], [-10.36, 1.47, 19.9], [-10.36, 2.93, 21.97], [-12.44, 4.4, 21.97], [-12.46, 0.02, 24.01], [-10.38, 1.48, 24.05], [-10.32, 2.93, 26.15], [-12.42, 4.41, 26.09], [-12.46, 0.43, 27.71], [-10.37, 1.59, 28.25], [-8.28, 0.44, 7.99], [-6.21, 1.59, 7.34], [-6.21, 2.96, 9.44], [-8.28, 4.42, 9.61], [-8.29, 0.05, 11.67], [-6.21, 1.51, 11.58], [-6.22, 2.93, 13.68], [-8.29, 4.4, 13.68], [-8.29, 0.0, 15.76], [-6.22, 1.47, 15.76], [-6.22, 2.93, 17.83], [-8.29, 4.4, 17.83], [-8.29, 0.0, 19.9], [-6.22, 1.47, 19.9], [-6.22, 2.93, 21.97], [-8.29, 4.4, 21.97], [-8.31, 0.01, 24.04], [-6.22, 1.44, 23.99], [-6.22, 2.91, 26.04], [-8.28, 4.41, 26.12], [-8.31, 0.04, 28.14], [-6.22, 1.52, 28.07], [-4.14, 0.44, 7.99], [-2.06, 1.59, 7.34], [-2.07, 2.96, 9.44], [-4.14, 4.42, 9.61], [-4.14, 0.05, 11.67], [-2.07, 1.51, 11.58], [-2.07, 2.93, 13.68], [-4.15, 4.4, 13.68], [-4.15, 0.0, 15.76], [-2.07, 1.47, 15.76], [-2.07, 2.93, 17.83], [-4.15, 4.4, 17.83], [-4.15, 0.0, 19.9], [-2.07, 1.47, 19.9], [-2.07, 2.93, 21.97], [-4.15, 4.4, 21.97], [-4.12, 0.01, 24.04], [-2.06, 1.48, 24.05], [-2.12, 2.93, 26.15], [-4.16, 4.41, 26.12], [-4.12, 0.04, 28.14], [-2.07, 1.59, 28.26], [-16.57, 0.44, 7.99], [-14.5, 1.59, 7.34], [-14.5, 2.96, 9.44], [-16.57, 4.42, 9.61], [-16.58, 0.05, 11.67], [-14.5, 1.51, 11.58], [-14.51, 2.93, 13.68], [0.0, 4.4, 13.68], [0.0, 0.0, 15.76], [-14.51, 1.47, 15.76], [-14.51, 2.93, 17.83], [0.0, 4.4, 17.83], [0.0, 0.0, 19.9], [-14.51, 1.47, 19.9], [-14.51, 2.93, 21.97], [0.0, 4.4, 21.97], [-16.56, 0.02, 24.01], [-14.51, 1.52, 24.09], [-14.51, 2.97, 26.23], [-0.01, 4.41, 26.09], [-16.56, 0.43, 27.71], [-14.51, 1.61, 28.37], [-12.6, 5.59, 53.16], [-16.41, 5.59, 53.15], [-0.31, 3.09, 53.09], [-12.14, 3.09, 53.11], [-14.51, 1.43, 52.44], [-14.51, 4.14, 52.02], [-16.01, 2.65, 51.52], [-13.0, 2.65, 51.52], [-12.14, 1.02, 51.06], [-0.28, 1.01, 51.05], [-0.24, 3.86, 50.31], [-12.18, 3.87, 50.32], [-14.5, 2.4, 49.95], [-14.51, 5.57, 49.7], [-6.21, 5.59, 49.33], [-10.37, 5.61, 49.64], [-2.06, 5.6, 49.64], [-6.22, 2.89, 49.3], [-3.93, 1.28, 48.96], [-8.48, 1.23, 48.93], [-8.65, 4.2, 48.42], [-3.83, 4.25, 48.44], [-12.55, 2.71, 47.96], [-16.45, 2.68, 47.96], [-4.71, 2.65, 47.96], [-7.72, 2.63, 47.94], [-0.31, 0.04, 47.79], [-12.14, 0.1, 47.8], [-6.19, 1.24, 47.25], [-14.49, 4.43, 47.15], [-6.22, 3.92, 46.93], [-14.52, 1.17, 46.67], [-3.84, 2.36, 46.28], [-8.55, 2.31, 46.25], [-8.17, 5.57, 46.12], [-4.27, 5.61, 46.12], [-16.0, 5.58, 46.14], [-13.02, 5.61, 46.15], [-12.14, 4.01, 45.67], [-0.2, 3.95, 45.64], [-0.3, 0.89, 44.95], [-12.19, 0.95, 44.96], [-14.5, 5.34, 44.62], [-14.51, 2.65, 44.38], [-6.22, 2.7, 44.35], [-10.36, 2.67, 44.36], [-2.07, 2.67, 44.36], [-6.22, 0.0, 44.11], [-3.84, 4.46, 43.78], [-8.53, 4.4, 43.77], [-8.58, 1.33, 43.06], [-3.95, 1.4, 43.09], [-12.56, 5.64, 42.61], [-16.46, 5.6, 42.6], [-4.72, 5.63, 42.59], [-7.7, 5.6, 42.58], [-0.29, 3.0, 42.46], [-12.17, 3.03, 42.48], [-6.19, 4.17, 42.05], [-14.49, 1.49, 41.81], [-6.23, 0.92, 41.59], [-14.52, 4.1, 41.34], [-3.84, 5.29, 40.95], [-8.55, 5.24, 40.92], [-8.17, 2.64, 40.79], [-4.27, 2.68, 40.79], [-16.0, 2.65, 40.81], [-13.02, 2.68, 40.82], [-12.14, 1.08, 40.34], [-0.2, 1.02, 40.31], [-0.3, 3.82, 39.62], [-12.19, 3.88, 39.63], [-14.5, 2.41, 39.29], [-14.51, 5.58, 39.05], [-6.22, 5.63, 39.02], [-10.36, 5.6, 39.03], [-2.07, 5.6, 39.03], [-6.22, 2.93, 38.78], [-3.84, 1.53, 38.45], [-8.53, 1.47, 38.44], [-8.58, 4.27, 37.73], [-3.95, 4.33, 37.77], [-12.56, 2.71, 37.28], [-16.46, 2.67, 37.28], [-4.72, 2.7, 37.27], [-7.7, 2.67, 37.25], [-0.29, 0.07, 37.13], [-12.17, 0.1, 37.15], [-6.19, 1.25, 36.69], [-14.5, 4.38, 36.48], [-6.23, 3.86, 36.26], [-14.52, 1.18, 36.14], [-3.83, 2.38, 35.61], [-8.58, 2.32, 35.59], [-8.19, 5.56, 35.45], [-4.25, 5.59, 35.45], [-16.01, 5.62, 35.45], [-13.01, 5.64, 35.46], [-12.08, 4.06, 34.99], [-0.3, 4.02, 34.98], [-0.2, 1.12, 34.42], [-12.26, 1.16, 34.45], [-14.5, 5.36, 34.1], [-14.51, 2.68, 34.03], [-6.22, 2.69, 33.75], [-10.4, 2.66, 33.76], [-2.03, 2.67, 33.75], [-6.22, 5.76, 33.51], [-3.91, 4.31, 32.99], [-8.53, 4.31, 32.99], [-8.59, 1.31, 32.5], [-3.85, 1.31, 32.52], [-4.75, 5.63, 31.94], [-7.69, 5.63, 31.94], [-6.22, 4.19, 31.38], [-6.22, 1.03, 31.19], [-3.94, 5.33, 30.23], [-8.5, 5.33, 30.22], [-8.17, 2.72, 30.36], [-4.26, 2.72, 30.36]], "largest_force_eV_per_A": 0.042}, "notes_on_the_results": {"warnings": ["Ba₄Ta₂O₉'s bare levels, and so the dipole, are those of its partly filled plane, and may be far from a real surface's. So may the line-up, where the crystals hardly bond."]}, "run_times": ["structure search with the learned potential PET-MAD and D3 (208 atoms): 403 s on 16 vCPUs (AMD EPYC).", "r²SCAN+rVV10 potentials and edges of a bulk crystal in our DFT code, 2 runs (2 to 30 atoms): 9 to 13 s each on 16 vCPUs (AMD EPYC, Intel Xeon).", "HSE06 band edges of a bulk crystal in our DFT code (2 atoms): 7 s on 16 vCPUs (Intel Xeon).", "HSE06 band edges of a bulk crystal in our DFT code (30 atoms): 21 s on 60 vCPUs (AMD EPYC).", "r²SCAN+rVV10 relaxation of a slab in our DFT code, 4 runs (88 to 208 atoms): 234 to 3,908 s each on 16 vCPUs (Intel Xeon).", "r²SCAN+rVV10 single point of a slab in our DFT code, 3 runs (88 to 208 atoms): 133 to 1,499 s each on 16 vCPUs (Intel Xeon)."]}